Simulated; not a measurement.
{"formula": "Tl2ZnGeS4", "space_group": "I-42m", "property": "band gap", "method": {"name": "HSE06, without phonons or spin–orbit coupling, but for the values that name the coupling", "program": "dft", "known_error": "In our tests on 56 compounds of Tl, Pb or Bi, HSE06 without spin–orbit coupling missed the measured gap by 0.5 eV on average, and was usually too wide."}, "notes": ["The change that spin–orbit coupling makes to the gap is from HSE06 made self-consistent with it.", "In our tests on 16 gaps under 4 eV, HSE06 with the coupling was 0.2 eV narrower than measured on average, and it can be 1 eV narrower in an ionic crystal.", "Coordinates of k are in the reciprocal axes of the conventional cell."], "values": {"band_gap_eV": 1.24, "gap_type": "direct", "valence_top_at": "zone-boundary point k = (1, 0, 0)", "conduction_bottom_at": "zone-boundary point k = (1, 0, 0)", "least_direct_gap_eV": 1.24, "band_gap_with_spin_orbit_eV": 1.03, "least_direct_gap_with_spin_orbit_eV": 1.03}, "structure": {"cell": {"a": 7.745, "c": 6.217}, "sites": [["Tl", "4c", 0, 0.5, 0], ["Zn", "2a", 0, 0, 0], ["Ge", "2b", 0, 0, 0.5], ["S", "8i", 0.1556, 0.1556, 0.2669]], "relaxed_in": "r²SCAN+rVV10", "starting_structure": "a guess, made by putting other elements into a structure that a learned potential had relaxed, and scaling its cell"}, "ground_state": {"method": "r²SCAN+rVV10", "program": "dft", "energy_above_hull_meV_per_atom": 21, "band_gap_eV": 0.98, "band_gap_with_spin_orbit_eV": 0.75, "magnetic_order": "none"}, "run_times": {"this_property": ["HSE06 single point with band energies, 2 runs (8 atoms): 10 s (3×3×3 k-mesh, bands at 1 k-point) and 27 s (5×5×5 k-mesh, bands at 4 k-points) on 16 vCPUs (Intel Xeon).", "HSE06+SOC single point with band energies (8 atoms, 3×3×3 k-mesh, bands at 1 k-point): 35 s on 16 vCPUs (Intel Xeon).", "Together these used 19 vCPU-minutes."]}}